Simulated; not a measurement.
{"material": "amorphous Al₆₆Si₃₄ oxide", "family": "silicate, aluminate and oxynitride glasses", "design": {"Al": 66, "Mg": 0, "Sr": 0, "La": 0, "Y": 0, "Sc": 0, "Ta": 0, "Ti": 0, "nitrogen": 0}, "nominal_atomic_percent": {"Al": 24.72, "Si": 12.73, "O": 62.55}, "method": "One small cell of this glass, which a learned potential quenched from the melt. r²SCAN in the DFT code relaxed the atoms without spin, in a cell whose volume the potential had set, and HSE06 was run on the result. A gap lies between a cell's highest filled and lowest empty levels at Γ, so tail and defect states count. The formation energy is from the elements' crystals and O₂ and N₂ molecules, with no correction. The quench is many orders of magnitude faster than any real melt's, and the glass has no hydrogen or pores, so a deposited film may be denser or lighter. This composition may crystallise or unmix when it is really melted.", "check_against_measurements": "None of these values has been checked against measurements.", "atoms_in_the_cell": {"Al": 20, "O": 50, "Si": 10}, "shows_crystalline_order": false, "formation_energy_ev_per_atom": -3.052, "r2scan_gap_ev": 4.838, "hse06_gap_ev": 5.938, "relaxation": {"converged": true, "steps": 6, "energy_change_ev": -0.072, "largest_force_left_ev_per_angstrom": 0.04}, "structure_from_the_learned_potential": {"cubic_cell_side_angstrom": 10.026, "positions_angstrom": {"Al": [[2.194, 2.25, 0.238], [2.517, 7.219, 6.881], [5.512, 4.415, 3.305], [1.982, 4.154, 7.532], [6.123, 2.599, 5.513], [8.951, 8.008, 2.85], [9.135, 3.242, 6.175], [3.88, 1.878, 8.029], [8.418, 8.666, 7.504], [8.473, 0.336, 5.024], [2.959, 2.712, 4.882], [0.651, 5.321, 1.547], [2.98, 0.576, 2.378], [2.992, 0.181, 5.758], [1.231, 5.093, 4.742], [2.918, 6.49, 9.588], [9.48, 3.522, 9.15], [2.028, 7.476, 2.52], [5.452, 2.262, 1.003], [0.639, 8.176, 5.196]], "O": [[9.154, 8.876, 5.803], [6.787, 8.745, 7.008], [5.626, 8.47, 4.625], [4.447, 6.099, 0.2], [0.355, 1.983, 9.571], [7.112, 6.084, 0.406], [9.604, 5.168, 9.921], [8.324, 9.745, 3.261], [8.69, 0.284, 0.758], [3.788, 1.867, 1.42], [8.304, 6.709, 3.841], [5.452, 2.055, 9.273], [1.799, 6.599, 0.904], [5.619, 4.075, 1.449], [1.929, 8.903, 6.179], [1.288, 3.626, 1.246], [9.488, 4.598, 5.028], [3.962, 6.949, 5.958], [3.076, 0.882, 4.12], [8.854, 0.187, 8.166], [1.135, 6.599, 5.783], [2.794, 3.183, 8.794], [1.502, 5.818, 3.155], [3.317, 7.995, 3.559], [2.953, 0.754, 9.213], [7.867, 2.928, 9.085], [9.349, 1.735, 5.398], [4.99, 5.994, 3.652], [1.447, 1.275, 1.833], [2.336, 5.807, 8.067], [2.805, 1.783, 6.481], [5.247, 2.601, 7.06], [6.66, 1.478, 1.987], [4.757, 3.136, 4.386], [2.783, 9.121, 1.304], [6.694, 0.795, 5.315], [4.506, 9.938, 6.567], [2.911, 8.097, 8.765], [9.283, 4.698, 2.451], [8.693, 7.329, 8.591], [0.195, 3.755, 7.532], [0.61, 8.313, 3.413], [5.905, 4.536, 8.744], [9.181, 7.362, 1.249], [1.511, 3.126, 3.812], [7.122, 4.185, 3.982], [0.806, 9.399, 9.623], [2.379, 4.21, 5.803], [9.198, 2.132, 2.571], [7.395, 3.308, 6.635]], "Si": [[6.466, 3.073, 8.229], [9.662, 0.483, 9.5], [5.77, 5.229, 0.171], [8.479, 5.093, 3.776], [8.165, 0.957, 2.107], [5.871, 9.426, 5.918], [2.403, 9.324, 9.718], [8.617, 6.543, 9.985], [0.729, 2.61, 2.482], [4.471, 7.284, 4.457]]}}, "structure_relaxed_by_dft": {"cubic_cell_side_angstrom": 10.026, "positions_angstrom": {"Al": [[2.214, 2.232, 0.211], [2.512, 7.216, 6.896], [5.505, 4.428, 3.295], [2.001, 4.135, 7.524], [6.15, 2.679, 5.487], [8.936, 7.988, 2.86], [9.153, 3.231, 6.182], [3.926, 1.831, 7.986], [8.392, 8.668, 7.508], [8.447, 0.343, 5.02], [2.956, 2.721, 4.87], [0.629, 5.294, 1.555], [3.029, 0.556, 2.359], [2.979, 0.201, 5.758], [1.212, 5.124, 4.769], [2.919, 6.491, 9.599], [9.467, 3.526, 9.154], [2.019, 7.437, 2.541], [5.484, 2.259, 0.966], [0.629, 8.191, 5.212]], "O": [[9.12, 8.877, 5.79], [6.749, 8.784, 7.048], [5.563, 8.53, 4.671], [4.441, 6.111, 0.242], [0.356, 1.982, 9.56], [7.11, 6.079, 0.396], [9.61, 5.177, 9.923], [8.314, 9.747, 3.251], [8.68, 0.264, 0.726], [3.83, 1.856, 1.404], [8.271, 6.68, 3.834], [5.481, 2.034, 9.232], [1.793, 6.582, 0.919], [5.621, 4.073, 1.44], [1.929, 8.912, 6.185], [1.298, 3.607, 1.248], [9.485, 4.585, 5.021], [3.958, 6.957, 5.982], [3.101, 0.861, 4.106], [8.896, 0.182, 8.142], [1.123, 6.616, 5.797], [2.83, 3.169, 8.783], [1.463, 5.795, 3.165], [3.283, 7.958, 3.6], [2.962, 0.746, 9.193], [7.849, 2.965, 9.105], [9.342, 1.729, 5.389], [5.023, 6.016, 3.674], [1.492, 1.254, 1.801], [2.338, 5.792, 8.081], [2.779, 1.811, 6.46], [5.238, 2.662, 7.026], [6.686, 1.487, 1.968], [4.743, 3.156, 4.366], [2.853, 9.109, 1.288], [6.687, 0.825, 5.342], [4.484, 10.025, 6.64], [2.913, 8.089, 8.764], [9.233, 4.683, 2.432], [8.686, 7.337, 8.594], [0.209, 3.738, 7.54], [0.597, 8.298, 3.423], [5.858, 4.543, 8.735], [9.164, 7.357, 1.255], [1.515, 3.08, 3.801], [7.105, 4.143, 4.019], [0.827, 9.4, 9.649], [2.379, 4.235, 5.786], [9.235, 2.099, 2.552], [7.421, 3.308, 6.661]], "Si": [[6.459, 3.099, 8.212], [9.677, 0.474, 9.488], [5.758, 5.235, 0.162], [8.462, 5.07, 3.778], [8.185, 0.949, 2.084], [5.841, 9.478, 5.961], [2.43, 9.323, 9.717], [8.61, 6.546, 9.986], [0.763, 2.567, 2.468], [4.468, 7.293, 4.488]]}}, "run_times": ["a learned potential's quench at 7 K/ps in LAMMPS, 4 melts to a run, 4 runs (398 to 403 atoms): 3,167 to 3,289 s each on 4 vCPUs (Intel Xeon).", "a learned potential's quench of 6 small cells in LAMMPS (80 atoms): 170 s on 4 vCPUs (Intel Xeon).", "r²SCAN relaxation, 6 runs (80 to 83 atoms): 14 to 35 s each on 16 vCPUs (AMD EPYC).", "r²SCAN single point, 6 runs (80 to 83 atoms): 6 to 9 s each on 16 vCPUs (AMD EPYC, Intel Xeon).", "HSE06 single point, 6 runs (80 to 83 atoms): 12 to 26 s each on 16 vCPUs (AMD EPYC)."]}